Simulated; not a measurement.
{"formula": "LaNiAgGe2", "space_group": "I-4m2", "property": "plasma frequency and Fermi velocity", "method": {"name": "r²SCAN", "program": "The DFT code and BoltzTraP2 26.3.1", "known_error": "In our tests on 28 metals, its plasma frequencies missed the measured ones by 13% in the median and were mostly too high, most of all in the magnets Fe and FeSn, at 1.7 and 2.6 times the measured."}, "notes": ["BoltzTraP2 interpolated the bands from 180 irreducible k-points. The sums over the Fermi surface are at 300 K, without spin–orbit coupling. The plasma frequency is Drude's, unscreened. All electrons are taken to have one mean free path λ, which isn't calculated. Correlations that make electrons heavier are left out."], "structure": {"cell": {"a": 4.306, "c": 10.298}, "sites": [["La", "2a", 0, 0, 0], ["Ni", "2c", 0, 0.5, 0.25], ["Ag", "2d", 0, 0.5, 0.75], ["Ge", "4e", 0, 0, 0.3774]], "relaxed_in": "r²SCAN", "starting_structure": "a guess, made by putting other elements into a known structure and scaling its cell"}, "values": {"plasma_frequency_eV": 4.9, "rms_fermi_velocity_1e5_m_per_s": 6.41, "resistivity_times_mean_free_path_1e-16_ohm_m2": 13.5, "lowest_plasma_frequency_eV": 4.27, "highest_plasma_frequency_eV": 5.97, "resistivity_times_mean_free_path_along_best_axis_1e-16_ohm_m2": 9.6, "resistivity_times_mean_free_path_along_worst_axis_1e-16_ohm_m2": 16.9}, "ground_state": {"method": "r²SCAN", "program": "dft", "energy_above_hull_meV_per_atom": 125, "magnetic_order": "none"}, "notes_on_the_results": {"notes": ["The plasma frequency is 4.27 eV in the ab plane and 5.97 along c, with a root mean square of 4.90. On their own k-mesh, these sums have 0.43 states per eV and atom at the Fermi level.", "The resistivity times λ is 16.9 × 10⁻¹⁶ Ω m² in the ab plane and 9.60 along c, with a harmonic mean of 13.5."]}, "run_times": {"this_property": ["r²SCAN single point with band energies, 3 runs (5 atoms, 512 k-points): from 15 s (bands at 89 k-points) to 37 s (bands at 320 k-points) on 4 vCPUs (AMD EPYC), summing to 73 s.", "BoltzTraP2, band interpolation and Boltzmann transport, 2 runs (5 atoms, 3 bands): 6 s (89 irreducible k-points) and 7 s (180 irreducible k-points) on 4 vCPUs (AMD EPYC).", "Together these used 5.7 vCPU-minutes."]}}